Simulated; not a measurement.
{"material": "P6₃/mmc Hf(10-11) on P-62m SrP(10-10)", "family": "metals on semiconductors and insulators", "design": {"substrate": "SrP", "film": "Hf", "fit": 1}, "method": "One abrupt interface between two stoichiometric slabs in vacuum, at 0 K, with the film strained to the substrate. Indices are on the axes of each space group's standard setting. Each crystal was relaxed beforehand in r²SCAN+rVV10 in VASP. The learned potential PET-MAD ranked its faces and endings, and with D3 chose the arrangement, and but for magnetic metals and some other magnets set the film's thinning and inner displacements and each slab's far face, which DFT holds as they are. r²SCAN+rVV10 in our DFT code (PAW, 480 eV, dipole correction) relaxed up to 6 Å on each side of the interface, and the same atoms of each slab alone, for up to three pairs of endings. The values are those of the pair with the highest work of separation less the cost of its two cuts, which is the potential's less what the bare slabs gain in DFT. Band edges are those of the unstrained bulk crystals in HSE06, plus any spin–orbit shift from r²SCAN in VASP, lined up by the atoms' potentials in each slab's middle, and followed to the interface along any field there.", "check_against_measurements": {"summary": "The barriers were compared with published measurements on 249 pairs, whatever face was measured and with a pair's two barriers related by its measured gap, and were 0.45 eV off for electrons and 0.53 for holes (root mean square), with the largest misses on wide gaps. Their differences between two substrates under one metal beat predicting none, though for electrons only narrowly without the gaps of over 5 eV, but those between two metals on one substrate didn't: they were 0.44 eV off against 0.38, though 70% of those measured at 0.2 eV or more had the right sign. The works were compared with those of 62 pairs, mostly from liquid drops on ceramics or glass and then raised by 28% (the median by which the solid metals' calculated surface energies exceed their liquids' measured surface tensions), and were 0.76 J/m² too high on average, most of all on nitrides, SiC and diamond, and their differences were worse than predicting none (1.04 against 0.54 J/m²). The dipole is unchecked. Where two metals' barriers were calculated to differ by 0.65 eV or more, the measured difference was typically a third of that, so a ranking of metals is the calculation's, and may not hold in real contacts. The 25 electron barriers that were calculated at 0.6 eV or less, with 1.5 eV or more for holes, were 0.5 eV too low on average. About a fifth of the library was added after this comparison: most of its magnets, ordered alloys and semimetals, every crystal of over 24 atoms, and those with Pr, Nd or a noble gas. Eleven electron barriers with those metals, seven of them Cr's, were then 0.77 eV off, or 0.43 without Cr on BN, which was 2.2 eV too low. Three more were stopped unfinished.", "properties": {"electron barrier": {"bar": "missed, with an error in a change of substrate of 0.63 eV, against a bar of 0.40 and 1.31 for predicting no change", "least_change_taken_as_resolved": "0.65 eV"}, "hole barrier": {"bar": "missed, with an error in a change of substrate of 0.80 eV, against a bar of 0.40 and 1.71 for predicting no change", "least_change_taken_as_resolved": "0.8 eV"}}, "failed": {"a barrier's change between two metals on one substrate": "an error of 0.44 eV, against a bar of 0.40 and 0.38 for predicting no change", "work of separation": "an error in a change of 1.04 J/m², against a bar of 0.45 and 0.54 for predicting no change"}}, "known_limit": "Against measurements of liquid metals on crystals with a gap, this method's works of separation did worse than predicting no change. They are those of ideal, clean faces, and can be many times the measured ones, above all on diamond, SiC and nitrides.", "warnings": ["Nothing tests how far the two crystals would react in time, or whether this interface could be grown. Other faces, endings or oxygen contents can give very different values."], "caution": "Some of these results are doubtful; see the notes after them.", "substrate": {"formula": "SrP", "space_group": "P-62m", "lattice_lengths_A": [8.055, 8.055, 6.027], "face": "(10-10)", "cells_in_the_ending": 1, "outer_planes_before_relaxing": "SrP₂, Sr at 0.4 Å, Sr₂P₂ at 2.5 Å", "on_the_relaxed_bare_face": "each element's outermost atom lies at a depth of 0.0 Å for Sr and 0.2 Å for P", "hse06_gap_eV": 1.14, "r2scan_rvv10_gap_without_spin_orbit_coupling_eV": 0.73, "spin_orbit_coupling_included": true, "bare_ionisation_energy_eV": 3.23, "bare_electron_affinity_eV": 2.09}, "film": {"formula": "Hf", "space_group": "P6_3/mmc", "lattice_lengths_A": [3.183, 3.183, 5.022], "face": "(10-11)", "cells_in_the_ending": 1, "outer_planes_before_relaxing": "Hf, Hf at 0.4 Å, Hf at 2.4 Å, Hf at 2.8 Å", "note": "The lattice lengths are the unstrained crystal's, and the bare levels the strained film's.", "bare_work_function_eV": 4.03}, "fit": "8 cells of Hf(10-11) on 3 of SrP(10-10), with [1-543] along [1-213], in 145.6 Å² and 224 atoms; the film is strained by +2.8% and −2.9% in the plane and −0.1% along its normal", "values": {"electron_barrier_eV": 0.14, "hole_barrier_eV": 0.99, "work_of_separation_J_per_m2": 2.33, "shortest_distance_across_A": 2.53, "interface_dipole_eV": 1.8}, "standard_errors": {"electron_barrier_eV": 0.2, "hole_barrier_eV": 0.2, "interface_dipole_eV": 0.2}, "definitions": {"electron_barrier_eV": "The substrate's conduction edge less the Fermi level.", "hole_barrier_eV": "The Fermi level less the substrate's valence edge.", "work_of_separation_J_per_m2": "The energy to part the interface into two relaxed slabs, with the film still strained.", "shortest_distance_across_A": "The shortest distance between an atom of the substrate and one of the film.", "interface_dipole_eV": "How far joining raises the film's levels against the substrate's, from where a common vacuum level puts them.", "standard_errors": "Rough allowances for tied endings, a field in a slab, charge in r²SCAN's bands or a semimetal's gap on the k-mesh. They aren't statistical, and leave out the method's own error."}, "search": ["the learned potential PET-MAD, with D3's dispersion, relaxed 32 placings, and has a work of separation of 2.40 J/m² for this one", "SrP ends, before relaxing and in one cell of its face, in SrP₂, Sr at 0.4 Å, Sr₂P₂ at 2.5 Å", "Hf ends, before relaxing and in one cell of its face, in Hf, Hf at 0.4 Å, Hf at 2.4 Å, Hf at 2.8 Å"], "other_endings": [], "bonding": "shortest distance across 2.53 Å (Hf–P, the film's atom first); contacts within 1.17 times their covalent radii and 0.7 Å of both atoms' shortest: Hf–P 13.0 per nm² at 2.53–3.21 Å, Hf–Sr 6.2 per nm² at 3.14–3.78 Å", "structure": {"cell_A": [[6.027, 8.055, 0.0], [-12.054, 8.055, 0.0], [0.0, 0.0, 51.2]], "symbols": "Sr P P Sr Sr Sr P P Sr P P Sr Sr P P Sr Sr Sr P P Sr P P Sr Sr P P Sr Sr Sr P P Sr P P Sr Sr P P Sr Sr Sr P P Sr P P Sr Sr P P Sr Sr Sr P P Sr P P Sr Sr P P Sr Sr Sr P P Sr P P Sr Sr P P Sr Sr Sr P P Sr P P Sr Sr P P Sr Sr Sr P P Sr P P Sr Sr P P Sr Sr Sr P P Sr P P Sr Sr P P Sr Sr Sr P P Sr P P Sr Sr P P Sr Sr Sr P P Sr P P Sr Sr P P Sr Sr Sr P P Sr P P Sr Hf Hf Hf Hf Hf Hf Hf Hf Hf Hf Hf Hf Hf Hf Hf Hf Hf Hf Hf Hf Hf Hf Hf Hf Hf Hf Hf Hf Hf Hf Hf Hf Hf Hf Hf Hf Hf Hf Hf Hf Hf Hf Hf Hf Hf Hf Hf Hf Hf Hf Hf Hf Hf Hf Hf Hf Hf Hf Hf Hf Hf Hf Hf Hf Hf Hf Hf Hf Hf Hf Hf Hf Hf Hf Hf Hf Hf Hf Hf Hf", "substrate_atoms": 144, "positions_from_the_learned_potential_A": [[-3.01, 13.89, 6.6], [-7.15, 8.03, 6.79], [-10.94, 8.03, 6.79], [-6.03, 10.7, 6.89], [-6.03, 14.52, 9.07], [-3.01, 9.17, 8.99], [-1.88, 12.08, 8.92], [-4.15, 12.08, 8.92], [-6.03, 10.86, 11.13], [-1.15, 8.05, 11.34], [-4.87, 8.05, 11.34], [-3.01, 13.53, 11.52], [-3.01, 9.51, 13.47], [-1.15, 12.08, 13.66], [-4.87, 12.08, 13.66], [-6.03, 14.88, 13.86], [-6.03, 10.51, 15.99], [-3.01, 13.21, 15.99], [-7.92, 8.05, 15.99], [-10.16, 8.05, 15.99], [-6.03, 14.88, 18.11], [-1.15, 12.08, 18.31], [-4.87, 12.08, 18.31], [-3.01, 9.51, 18.5], [-3.01, 13.53, 20.45], [-7.18, 8.05, 20.64], [-10.9, 8.05, 20.64], [-6.03, 10.86, 20.84], [-6.03, 14.54, 22.96], [-3.01, 9.18, 22.96], [-1.89, 12.08, 22.96], [-4.14, 12.08, 22.96], [-6.03, 10.86, 25.09], [-1.15, 8.05, 25.29], [-4.87, 8.05, 25.29], [-3.01, 13.53, 25.48], [-3.01, 9.51, 27.42], [-1.15, 12.08, 27.61], [-4.87, 12.08, 27.61], [-6.03, 14.88, 27.73], [-5.91, 10.47, 30.08], [-3.02, 13.24, 29.82], [-1.84, 8.01, 29.72], [-4.14, 7.99, 29.73], [-6.21, 14.83, 31.98], [-2.65, 11.71, 32.46], [-5.98, 9.65, 33.06], [-2.98, 8.7, 32.31], [3.01, 5.83, 6.6], [4.91, 8.03, 6.79], [1.12, 8.03, 6.79], [0.0, 2.64, 6.89], [-0.0, 6.46, 9.07], [-9.04, 9.17, 8.99], [-7.91, 12.08, 8.92], [1.88, 4.03, 8.92], [-0.0, 2.8, 11.13], [-7.18, 8.05, 11.34], [-10.9, 8.05, 11.34], [3.01, 5.48, 11.52], [-9.04, 9.51, 13.47], [-7.18, 12.08, 13.66], [1.15, 4.03, 13.66], [0.0, 6.83, 13.86], [0.0, 2.45, 15.99], [3.01, 5.15, 15.99], [4.14, 8.05, 15.99], [1.89, 8.05, 15.99], [0.0, 6.83, 18.11], [-7.18, 12.08, 18.31], [1.15, 4.03, 18.31], [-9.04, 9.51, 18.5], [3.01, 5.48, 20.45], [4.87, 8.05, 20.64], [1.15, 8.05, 20.64], [0.0, 2.8, 20.84], [-0.0, 6.48, 22.96], [-9.04, 9.18, 22.96], [-7.92, 12.08, 22.96], [1.89, 4.03, 22.96], [-0.0, 2.8, 25.09], [-7.18, 8.05, 25.29], [-10.9, 8.05, 25.29], [3.01, 5.48, 25.48], [-9.04, 9.51, 27.42], [-7.18, 12.08, 27.61], [1.15, 4.03, 27.61], [0.02, 6.84, 27.74], [0.01, 2.37, 29.87], [3.11, 5.29, 29.7], [-7.95, 8.01, 29.78], [-10.23, 7.97, 29.83], [0.44, 6.22, 31.8], [3.38, 4.71, 32.78], [0.09, 2.7, 33.05], [-9.14, 9.66, 32.01], [-3.01, 5.83, 6.6], [-1.12, 8.03, 6.79], [-4.91, 8.03, 6.79], [0.0, 10.7, 6.89], [-6.03, 6.46, 9.07], [3.01, 9.17, 8.99], [-1.88, 4.02, 8.92], [-4.15, 4.03, 8.92], [-0.0, 10.86, 11.13], [4.87, 8.05, 11.34], [1.15, 8.05, 11.34], [-3.01, 5.48, 11.52], [3.01, 9.51, 13.47], [-1.15, 4.03, 13.66], [-4.87, 4.03, 13.66], [-6.03, 6.83, 13.86], [0.0, 10.51, 15.99], [-3.01, 5.15, 15.99], [-1.89, 8.05, 15.99], [-4.14, 8.05, 15.99], [-6.03, 6.83, 18.11], [-1.15, 4.03, 18.31], [-4.87, 4.03, 18.31], [3.01, 9.51, 18.5], [-3.01, 5.48, 20.45], [-1.15, 8.05, 20.64], [-4.87, 8.05, 20.64], [-0.0, 10.86, 20.84], [-6.03, 6.48, 22.96], [3.01, 9.18, 22.96], [-1.89, 4.03, 22.96], [-4.14, 4.03, 22.96], [-0.0, 10.86, 25.09], [4.87, 8.05, 25.29], [1.15, 8.05, 25.29], [-3.01, 5.48, 25.48], [3.01, 9.51, 27.42], [-1.15, 4.03, 27.61], [-4.87, 4.03, 27.61], [-6.04, 6.8, 27.72], [-0.21, 10.61, 30.2], [-3.05, 5.24, 29.88], [4.13, 8.12, 29.85], [1.86, 8.13, 29.9], [-6.1, 6.85, 31.88], [-2.19, 5.63, 32.88], [-5.21, 4.06, 32.8], [3.06, 9.99, 32.1], [-0.13, 9.74, 44.6], [0.62, 6.68, 44.24], [1.73, 9.03, 42.35], [2.47, 6.02, 41.88], [0.53, 7.26, 39.86], [1.31, 10.3, 39.46], [2.38, 6.48, 37.43], [0.15, 8.58, 37.08], [1.18, 10.73, 34.99], [2.02, 7.78, 34.77], [-3.14, 8.74, 44.6], [-2.39, 5.67, 44.24], [-1.29, 8.03, 42.35], [-0.54, 5.01, 41.88], [-2.48, 6.25, 39.86], [-1.7, 9.3, 39.46], [-0.57, 5.47, 37.38], [-2.87, 7.48, 37.03], [-1.86, 9.88, 35.21], [-0.92, 6.88, 34.76], [-3.14, 2.7, 44.6], [3.63, 7.69, 44.24], [-1.29, 1.99, 42.35], [-6.57, 15.08, 41.88], [3.54, 8.26, 39.86], [-1.7, 3.26, 39.46], [5.41, 7.51, 37.47], [3.16, 9.54, 37.02], [-1.59, 3.79, 34.88], [-0.99, 0.77, 34.76], [-0.13, 3.7, 44.6], [-11.43, 8.69, 44.24], [1.73, 2.99, 42.35], [-9.58, 8.03, 41.88], [0.53, 1.21, 39.86], [1.31, 4.26, 39.46], [-9.66, 8.47, 37.52], [0.1, 2.5, 37.16], [1.4, 4.73, 34.81], [-10.26, 9.75, 34.94], [-6.15, 13.77, 44.6], [-5.41, 10.71, 44.24], [-4.3, 13.06, 42.35], [-3.56, 10.05, 41.88], [-5.5, 11.28, 39.86], [-4.72, 14.33, 39.46], [-3.66, 10.52, 37.44], [-5.96, 12.52, 36.96], [-4.75, 14.8, 35.15], [-4.32, 11.74, 34.4], [2.89, 4.71, 44.6], [-8.42, 9.7, 44.24], [-7.32, 12.05, 42.35], [-6.57, 9.04, 41.88], [-8.51, 10.28, 39.86], [-7.73, 13.33, 39.46], [-6.7, 9.55, 37.41], [-8.97, 11.57, 37.08], [4.32, 5.94, 34.97], [-7.49, 11.02, 34.56], [-9.17, 6.72, 44.6], [-2.39, 11.71, 44.24], [-7.32, 6.01, 42.35], [-0.54, 11.05, 41.88], [-2.48, 12.29, 39.86], [-7.73, 7.28, 39.46], [-0.58, 11.58, 37.36], [-2.89, 13.47, 36.94], [-7.83, 7.87, 35.02], [-1.21, 12.8, 34.4], [-6.15, 7.73, 44.6], [-5.41, 4.67, 44.24], [-4.3, 7.02, 42.35], [-3.56, 4.0, 41.88], [-5.5, 5.24, 39.86], [-4.72, 8.29, 39.46], [-3.6, 4.45, 37.37], [-5.93, 6.52, 36.96], [-4.81, 8.75, 35.19], [-4.07, 5.74, 34.58]], "relaxed_positions_A": [[-3.01, 13.89, 6.6], [-7.15, 8.03, 6.79], [-10.94, 8.03, 6.79], [-6.03, 10.7, 6.89], [-6.03, 14.52, 9.07], [-3.01, 9.17, 8.99], [-1.88, 12.08, 8.92], [-4.15, 12.08, 8.92], [-6.03, 10.86, 11.13], [-1.15, 8.05, 11.34], [-4.87, 8.05, 11.34], [-3.01, 13.53, 11.52], [-3.01, 9.51, 13.47], [-1.15, 12.08, 13.66], [-4.87, 12.08, 13.66], [-6.03, 14.88, 13.86], [-6.03, 10.51, 15.99], [-3.01, 13.21, 15.99], [-7.92, 8.05, 15.99], [-10.16, 8.05, 15.99], [-6.03, 14.88, 18.11], [-1.15, 12.08, 18.31], [-4.87, 12.08, 18.31], [-3.01, 9.51, 18.5], [-3.01, 13.53, 20.45], [-7.18, 8.05, 20.64], [-10.9, 8.05, 20.64], [-6.03, 10.86, 20.84], [-6.03, 14.54, 22.96], [-3.01, 9.18, 22.96], [-1.89, 12.08, 22.96], [-4.14, 12.08, 22.96], [-6.03, 10.86, 25.09], [-1.15, 8.05, 25.29], [-4.87, 8.05, 25.29], [-3.01, 13.53, 25.48], [-3.01, 9.51, 27.42], [-1.15, 12.08, 27.61], [-4.87, 12.08, 27.61], [-6.03, 14.89, 27.74], [-5.88, 10.48, 30.13], [-3.03, 13.26, 29.8], [-1.87, 7.98, 29.73], [-4.14, 7.97, 29.74], [-6.17, 14.84, 32.0], [-2.72, 11.72, 32.42], [-5.95, 9.62, 33.11], [-2.98, 8.67, 32.33], [3.01, 5.83, 6.6], [4.91, 8.03, 6.79], [1.12, 8.03, 6.79], [0.0, 2.64, 6.89], [-0.0, 6.46, 9.07], [-9.04, 9.17, 8.99], [-7.91, 12.08, 8.92], [1.88, 4.03, 8.92], [0.0, 2.8, 11.13], [-7.18, 8.05, 11.34], [-10.9, 8.05, 11.34], [3.01, 5.48, 11.52], [-9.04, 9.51, 13.47], [-7.18, 12.08, 13.66], [1.15, 4.03, 13.66], [0.0, 6.83, 13.86], [0.0, 2.45, 15.99], [3.01, 5.15, 15.99], [4.14, 8.05, 15.99], [1.89, 8.05, 15.99], [0.0, 6.83, 18.11], [-7.18, 12.08, 18.31], [1.15, 4.03, 18.31], [-9.04, 9.51, 18.5], [3.01, 5.48, 20.45], [4.87, 8.05, 20.64], [1.15, 8.05, 20.64], [0.0, 2.8, 20.84], [0.0, 6.48, 22.96], [-9.04, 9.18, 22.96], [-7.92, 12.08, 22.96], [1.89, 4.03, 22.96], [0.0, 2.8, 25.09], [-7.18, 8.05, 25.29], [-10.9, 8.05, 25.29], [3.01, 5.48, 25.48], [-9.04, 9.51, 27.42], [-7.18, 12.08, 27.61], [1.15, 4.03, 27.61], [0.01, 6.84, 27.76], [0.0, 2.37, 29.87], [3.12, 5.28, 29.72], [-7.95, 8.05, 29.78], [-10.2, 7.99, 29.8], [0.46, 6.22, 31.84], [3.39, 4.73, 32.79], [0.09, 2.71, 33.06], [-9.16, 9.67, 32.0], [-3.01, 5.83, 6.6], [-1.12, 8.03, 6.79], [-4.91, 8.03, 6.79], [0.0, 10.7, 6.89], [-6.03, 6.46, 9.07], [3.01, 9.17, 8.99], [-1.88, 4.02, 8.92], [-4.15, 4.03, 8.92], [0.0, 10.86, 11.13], [4.87, 8.05, 11.34], [1.15, 8.05, 11.34], [-3.01, 5.48, 11.52], [3.01, 9.51, 13.47], [-1.15, 4.03, 13.66], [-4.87, 4.03, 13.66], [-6.03, 6.83, 13.86], [0.0, 10.51, 15.99], [-3.01, 5.15, 15.99], [-1.89, 8.05, 15.99], [-4.14, 8.05, 15.99], [-6.03, 6.83, 18.11], [-1.15, 4.03, 18.31], [-4.87, 4.03, 18.31], [3.01, 9.51, 18.5], [-3.01, 5.48, 20.45], [-1.15, 8.05, 20.64], [-4.87, 8.05, 20.64], [0.0, 10.86, 20.84], [-6.03, 6.48, 22.96], [3.01, 9.18, 22.96], [-1.89, 4.03, 22.96], [-4.14, 4.03, 22.96], [0.0, 10.86, 25.09], [4.87, 8.05, 25.29], [1.15, 8.05, 25.29], [-3.01, 5.48, 25.48], [3.01, 9.51, 27.42], [-1.15, 4.03, 27.61], [-4.87, 4.03, 27.61], [-6.03, 6.81, 27.73], [-0.26, 10.57, 30.29], [-3.08, 5.21, 29.93], [4.13, 8.12, 29.83], [1.88, 8.13, 29.88], [-6.15, 6.87, 31.9], [-2.18, 5.6, 32.89], [-5.24, 4.13, 32.79], [3.06, 9.97, 32.09], [-0.11, 9.74, 44.62], [0.63, 6.68, 44.26], [1.74, 9.03, 42.37], [2.48, 6.02, 41.9], [0.54, 7.26, 39.88], [1.32, 10.3, 39.48], [2.41, 6.46, 37.46], [0.19, 8.56, 37.11], [1.16, 10.7, 35.0], [2.05, 7.8, 34.81], [-3.13, 8.74, 44.62], [-2.38, 5.67, 44.26], [-1.27, 8.03, 42.37], [-0.53, 5.01, 41.9], [-2.47, 6.25, 39.88], [-1.69, 9.3, 39.48], [-0.52, 5.46, 37.41], [-2.83, 7.46, 37.07], [-1.84, 9.82, 35.25], [-0.89, 6.89, 34.8], [-3.13, 2.7, 44.62], [3.65, 7.69, 44.26], [-1.27, 1.99, 42.37], [-6.56, 15.08, 41.9], [3.56, 8.26, 39.88], [-1.69, 3.26, 39.48], [5.43, 7.48, 37.49], [3.16, 9.51, 37.05], [-1.58, 3.81, 34.92], [-0.97, 0.78, 34.78], [-0.11, 3.7, 44.62], [-11.42, 8.69, 44.26], [1.74, 2.99, 42.37], [-9.57, 8.03, 41.9], [0.54, 1.21, 39.88], [1.32, 4.26, 39.48], [-9.66, 8.43, 37.53], [0.12, 2.48, 37.17], [1.43, 4.72, 34.87], [-10.25, 9.71, 34.95], [-6.14, 13.77, 44.62], [-5.39, 10.71, 44.26], [-4.29, 13.06, 42.37], [-3.54, 10.04, 41.9], [-5.48, 11.28, 39.88], [-4.7, 14.33, 39.48], [-3.64, 10.48, 37.47], [-5.95, 12.52, 37.0], [-4.72, 14.75, 35.17], [-4.31, 11.7, 34.43], [2.9, 4.71, 44.62], [-8.41, 9.7, 44.26], [-7.3, 12.05, 42.37], [-6.56, 9.04, 41.9], [-8.5, 10.28, 39.88], [-7.72, 13.32, 39.48], [-6.7, 9.53, 37.42], [-8.96, 11.51, 37.09], [4.36, 5.98, 35.02], [-7.51, 11.06, 34.52], [-9.15, 6.72, 44.62], [-2.38, 11.71, 44.26], [-7.3, 6.01, 42.37], [-0.53, 11.05, 41.9], [-2.47, 12.29, 39.88], [-7.72, 7.28, 39.48], [-0.58, 11.55, 37.38], [-2.88, 13.44, 36.98], [-7.82, 7.88, 35.04], [-1.24, 12.79, 34.42], [-6.14, 7.73, 44.62], [-5.39, 4.66, 44.26], [-4.29, 7.02, 42.37], [-3.54, 4.0, 41.9], [-5.48, 5.24, 39.88], [-4.7, 8.29, 39.48], [-3.59, 4.43, 37.39], [-5.94, 6.48, 37.0], [-4.78, 8.72, 35.24], [-4.06, 5.73, 34.59]], "largest_force_eV_per_A": 0.03}, "notes_on_the_results": {"warnings": ["Alone, the slab of SrP has states deep in its gap, as a face that isn't fully reconstructed does. Its bare levels, the dipole and the work may therefore be far from a real surface's, and so may the line-up where the crystals hardly bond.", "The Fermi level has reached r²SCAN's own conduction band, whose carriers hold it back, so the barriers are less sure. The edges are read just behind the relaxed atoms.", "The joined cell has rearranged, moving an atom of P in SrP by 2.8 Å, and another search could end elsewhere.", "The crystals have begun to react or mix, and the values include that. These atoms have lost at least half of their shortest bonds to their own crystal, and are bonded to the other: 6 P of SrP (from P to Hf)."]}, "run_times": ["structure search with the learned potential PET-MAD and D3 (224 atoms): 348 s on 16 vCPUs (Intel Xeon).", "r²SCAN+rVV10 potentials and edges of a bulk crystal in our DFT code (12 atoms): 7 s on 16 vCPUs (AMD EPYC).", "HSE06 band edges of a bulk crystal in our DFT code (12 atoms): 15 s on 16 vCPUs (AMD EPYC).", "r²SCAN+rVV10 relaxation of a slab in our DFT code, 3 runs (80 to 224 atoms): 208 to 2,559 s each on 16 vCPUs (AMD EPYC, Intel Xeon).", "r²SCAN+rVV10 single point of a slab in our DFT code (224 atoms): 399 s on 60 vCPUs (Intel Xeon).", "r²SCAN+rVV10 single point of a slab in our DFT code, 2 runs (80 to 144 atoms): 263 to 450 s each on 16 vCPUs (Intel Xeon)."]}